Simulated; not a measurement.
{"series": "Paramagnetic pairs with Sr on a site of La in hexagonal La₂O₃, at the charge +1", "what_changes": "its partner (a small v is a vacancy)", "about": "These values are gathered from the members' own records, and the series may have further members that aren't given here. A pair of members is compared in the methods that have both. The methods disagree on it if two put it in opposite orders, each by more than any stated margin, and it's otherwise too close to tell if one is within that margin. Signs are counted likewise. A percentage is null where the mean size is within the margin. Agreement between methods doesn't show that they're right.", "quantities": [{"quantity": "the principal hyperfine coupling of ¹³⁹La, for the shell and along the axis where it's largest in HSE06, in MHz", "methods_and_checks": ["These are calculated by DFT in VASP, in HSE06, a dielectric-dependent PBE0, r²SCAN and PBEsol, all at HSE06's static structure, with no spin–orbit coupling. Even in the hybrids, a small isotropic part can be off by tens of per cent or more for that reason, as each record's tests on radicals show. Each cell has one k-point. For the same spin density a coupling goes as 1/S. Against measured couplings, HSE06's median error in size was 7% for nuclei other than transition-metal guests' own, which passed our check, and 39% for those, which missed it: d³ and d⁵ ions were too small, and the d⁷ and d⁸ ions of Co, Ni and Cu too large."], "members": [{"member": "F_O, S = 1/2", "note": "on site 1 of O's 2 kinds (6 La at a mean 2.73 Å in the crystal); perhaps not the lowest state", "HSE06": -30.5, "DD-PBE0": -31.6, "r²SCAN": -28.6, "PBEsol": -27.1}, {"member": "Hf_La, S = 1/2", "note": "perhaps not the lowest state", "HSE06": 42.2, "DD-PBE0": 41.1, "r²SCAN": 48.5, "PBEsol": 29.2}, {"member": "Si_La, S = 1/2", "note": "perhaps not the lowest state", "HSE06": 72.0, "DD-PBE0": 69.0, "r²SCAN": 79.9, "PBEsol": 41.2}], "agreement": {"margin": 1.0, "all methods": {"on_each_member's_sign": {"agree": 3, "disagree": 0}, "on_each_pair's_order": {"agree": 3, "disagree": 0}}, "DD-PBE0 against HSE06": {"on_each_member's_sign": {"agree": 3, "disagree": 0}, "on_each_pair's_order": {"agree": 3, "disagree": 0}, "mean_difference": -1.73, "mean_absolute_difference_as_percent_of_the_mean_size": 3.6, "mean_absolute_difference_in_changes_between_members_as_percent_of_their_mean_size": 1.9}, "r²SCAN against HSE06": {"on_each_member's_sign": {"agree": 3, "disagree": 0}, "on_each_pair's_order": {"agree": 3, "disagree": 0}, "mean_difference": 5.37, "mean_absolute_difference_as_percent_of_the_mean_size": 11.1, "mean_absolute_difference_in_changes_between_members_as_percent_of_their_mean_size": 5.9}, "PBEsol against HSE06": {"on_each_member's_sign": {"agree": 3, "disagree": 0}, "on_each_pair's_order": {"agree": 3, "disagree": 0}, "mean_difference": -13.5, "mean_absolute_difference_as_percent_of_the_mean_size": 32.6, "mean_absolute_difference_in_changes_between_members_as_percent_of_their_mean_size": 33.4}}}, {"quantity": "the principal hyperfine coupling of ¹⁷O, for the shell and along the axis where it's largest in HSE06, in MHz", "methods_and_checks": ["These are calculated by DFT in VASP, in HSE06, a dielectric-dependent PBE0, r²SCAN and PBEsol, all at HSE06's static structure, with no spin–orbit coupling. Even in the hybrids, a small isotropic part can be off by tens of per cent or more for that reason, as each record's tests on radicals show. Each cell has one k-point. For the same spin density a coupling goes as 1/S. Against measured couplings, HSE06's median error in size was 7% for nuclei other than transition-metal guests' own, which passed our check, and 39% for those, which missed it: d³ and d⁵ ions were too small, and the d⁷ and d⁸ ions of Co, Ni and Cu too large."], "members": [{"member": "F_O, S = 1/2", "note": "on site 1 of O's 2 kinds (6 La at a mean 2.73 Å in the crystal); perhaps not the lowest state", "HSE06": -280.0, "DD-PBE0": -276.0, "r²SCAN": -276.0, "PBEsol": -144.0}, {"member": "Hf_La, S = 1/2", "note": "perhaps not the lowest state", "HSE06": -280.0, "DD-PBE0": -275.0, "r²SCAN": -302.0, "PBEsol": -204.0}, {"member": "Si_La, S = 1/2", "note": "perhaps not the lowest state", "HSE06": -295.0, "DD-PBE0": -291.0, "r²SCAN": -323.0, "PBEsol": -197.0}], "agreement": {"margin": 1.0, "all methods": {"on_each_member's_sign": {"agree": 3, "disagree": 0}, "on_each_pair's_order": {"agree": 1, "disagree": 1, "too_close_to_tell": 1}}, "DD-PBE0 against HSE06": {"on_each_member's_sign": {"agree": 3, "disagree": 0}, "on_each_pair's_order": {"agree": 2, "disagree": 0, "too_close_to_tell": 1}, "mean_difference": 4.33, "mean_absolute_difference_as_percent_of_the_mean_size": 1.5, "mean_absolute_difference_in_changes_between_members_as_percent_of_their_mean_size": 6.7}, "r²SCAN against HSE06": {"on_each_member's_sign": {"agree": 3, "disagree": 0}, "on_each_pair's_order": {"agree": 2, "disagree": 0, "too_close_to_tell": 1}, "mean_difference": -15.3, "mean_absolute_difference_as_percent_of_the_mean_size": 6.3, "mean_absolute_difference_in_changes_between_members_as_percent_of_their_mean_size": 213.3}, "PBEsol against HSE06": {"on_each_member's_sign": {"agree": 3, "disagree": 0}, "on_each_pair's_order": {"agree": 1, "disagree": 1, "too_close_to_tell": 1}, "mean_difference": 103.0, "mean_absolute_difference_as_percent_of_the_mean_size": 36.3, "mean_absolute_difference_in_changes_between_members_as_percent_of_their_mean_size": 400.0}}}]}